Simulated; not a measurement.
{"series": "Ordered monolayers: R = pentafluorophenyl; bare rutile SnO₂(110); 1.86 molecules per nm²", "what_changes": "the head", "about": "These values are gathered from the members' own records, and the series may have further members that aren't given here. A pair of members is compared in the methods that have both. The methods disagree on it if two put it in opposite orders, each by more than any stated margin, and it's otherwise too close to tell if one is within that margin. Signs are counted likewise. A percentage is null where the mean size is within the margin. Agreement between methods doesn't show that they're right.", "quantities": [{"quantity": "the energy of the equation, per molecule, in eV", "methods_and_checks": ["Plane-wave PAW DFT in VASP 6.6.1, at 0 K with no vibrations. rev-vdW-DF2 relaxed the structures, and r²SCAN+rVV10, optB88-vdW and BEEF-vdW are single points on those. These calculations missed our marks against measured monolayers, as their changes of work function are off by 69 to 87%, mostly too negative, and their energies are unchecked. A second, harder search of 55 random layers found a packing over 0.1 eV lower for 3 of them, by up to 0.3 eV (16%). It moved their changes of work function, which depend strongly on the packing, by about 0.14 eV (12%) on average, and by up to 1.6 eV."], "members": [{"member": "R–COOH → RCOO* + H*", "rev-vdW-DF2": -2.82, "r²SCAN+rVV10": -3.31, "optB88-vdW": -3.08, "BEEF-vdW": -2.5}, {"member": "R–PO(OH)₂ → RPO₃H* + H*", "note": "Protons moved as it relaxed. In each cell the molecules have given 4 to the face, where by the equation they give 2. The values are of the relaxed structure.", "rev-vdW-DF2": -4.02, "r²SCAN+rVV10": -4.64, "optB88-vdW": -4.27, "BEEF-vdW": -3.46}, {"member": "R–SH → RS* + H*", "rev-vdW-DF2": -2.35, "r²SCAN+rVV10": -2.72, "optB88-vdW": -2.59, "BEEF-vdW": -1.96}], "agreement": {"margin": 0.1, "all methods": {"on_each_member's_sign": {"agree": 3, "disagree": 0}, "on_each_pair's_order": {"agree": 3, "disagree": 0}}, "r²SCAN+rVV10 against rev-vdW-DF2": {"on_each_member's_sign": {"agree": 3, "disagree": 0}, "on_each_pair's_order": {"agree": 3, "disagree": 0}, "mean_difference": -0.493, "mean_absolute_difference_as_percent_of_the_mean_size": 16.1, "mean_absolute_difference_in_changes_between_members_as_percent_of_their_mean_size": 15.0}, "optB88-vdW against rev-vdW-DF2": {"on_each_member's_sign": {"agree": 3, "disagree": 0}, "on_each_pair's_order": {"agree": 3, "disagree": 0}, "mean_difference": -0.25, "mean_absolute_difference_as_percent_of_the_mean_size": 8.2, "mean_absolute_difference_in_changes_between_members_as_percent_of_their_mean_size": 1.2}, "BEEF-vdW against rev-vdW-DF2": {"on_each_member's_sign": {"agree": 3, "disagree": 0}, "on_each_pair's_order": {"agree": 3, "disagree": 0}, "mean_difference": 0.423, "mean_absolute_difference_as_percent_of_the_mean_size": 13.8, "mean_absolute_difference_in_changes_between_members_as_percent_of_their_mean_size": 14.4}}}, {"quantity": "the change of work function, in eV"}]}